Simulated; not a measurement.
{"series": "Selective deposition: HfCl₄ [hafnium tetrachloride] on a layer of CF₃C₂H₄SH [3,3,3-trifluoropropanethiol] on each surface", "what_changes": "the surface", "about": "These values are gathered from the members' own records, and the series may have further members that aren't given here. A pair of members is compared in the methods that have both. The methods disagree on it if two put it in opposite orders, each by more than any stated margin, and it's otherwise too close to tell if one is within that margin. Signs are counted likewise. A percentage is null where the mean size is within the margin. Agreement between methods doesn't show that they're right.", "quantities": [{"quantity": "the whole precursor's adsorption energy on the full layer, in eV", "methods_and_checks": ["Plane-wave PAW DFT on slabs in the DFT code. Learned potentials proposed the structures, r²SCAN+rVV10 converged them, and any other method is a single point on those. Energies have no zero-point terms. Each member has the fastest of its searched reactions, by transition-state theory at 250 °C and 10 Pa, so the sort can change along the series. A product can fall back until its by-product leaves, or until a further step uses it up, which is assumed to take a second. An H atom that splits off an arriving molecule on a metal is assumed not to return. The layer is one packing in a small periodic cell, on an ideal slab, and a missing molecule repeats in every cell. A real layer has a range of gaps, and boundaries and dirt, and can spread aside to make room. A co-reactant can also change it, as by hydrolysing a silane's remaining ligands. So these numbers don't say whether a real film grows. No barrier in a layer has been checked against a measurement. Forty cases on layers were searched again, from another seed and with twice the effort. In r²SCAN+rVV10, 76 bound states moved by 0.06 eV on average (5% of the binding), and three were lower by 0.2 to 0.9 eV. 126 reactions' tops moved by 0.15 eV (13% of their mean distance from the gas's level): 12 were lower by 0.2 to 1.3 eV, and 14 higher by 0.2 to 1.0. So the fastest rate at 250 °C moved over a hundredfold on 17 of 75 faces. Both searches share their potentials and their rules for sites, and can miss the same path. These are calculated steps on ideal slabs, and no forecast of whether or where a film grows, even where the methods agree. A rule that we built on such steps called 22 of 50 published cases of selective deposition rightly (44%), where always saying “no selectivity” gets 25."], "members": [{"member": "amorphous HfO₂ with 6.7 OH per nm²", "r²SCAN+rVV10": -1.25, "rev-vdW-DF2": -0.98, "optB88-vdW": -1.22, "HSE06-D3(BJ)": -1.37, "ωB97M-V": -1.39}, {"member": "bare W(110)", "r²SCAN+rVV10": -0.35, "rev-vdW-DF2": -0.26, "optB88-vdW": -0.44}]}, {"quantity": "the energy of the fastest reaction's top on the full layer, from the reactants, in eV"}, {"quantity": "the whole precursor's adsorption energy on the layer with one molecule missing, in eV", "methods_and_checks": ["Plane-wave PAW DFT on slabs in the DFT code. Learned potentials proposed the structures, r²SCAN+rVV10 converged them, and any other method is a single point on those. Energies have no zero-point terms. Each member has the fastest of its searched reactions, by transition-state theory at 250 °C and 10 Pa, so the sort can change along the series. A product can fall back until its by-product leaves, or until a further step uses it up, which is assumed to take a second. An H atom that splits off an arriving molecule on a metal is assumed not to return. The layer is one packing in a small periodic cell, on an ideal slab, and a missing molecule repeats in every cell. A real layer has a range of gaps, and boundaries and dirt, and can spread aside to make room. A co-reactant can also change it, as by hydrolysing a silane's remaining ligands. So these numbers don't say whether a real film grows. No barrier in a layer has been checked against a measurement. Forty cases on layers were searched again, from another seed and with twice the effort. In r²SCAN+rVV10, 76 bound states moved by 0.06 eV on average (5% of the binding), and three were lower by 0.2 to 0.9 eV. 126 reactions' tops moved by 0.15 eV (13% of their mean distance from the gas's level): 12 were lower by 0.2 to 1.3 eV, and 14 higher by 0.2 to 1.0. So the fastest rate at 250 °C moved over a hundredfold on 17 of 75 faces. Both searches share their potentials and their rules for sites, and can miss the same path. These are calculated steps on ideal slabs, and no forecast of whether or where a film grows, even where the methods agree. A rule that we built on such steps called 22 of 50 published cases of selective deposition rightly (44%), where always saying “no selectivity” gets 25."], "members": [{"member": "amorphous HfO₂ with 6.7 OH per nm²", "r²SCAN+rVV10": -1.57, "rev-vdW-DF2": -1.28, "optB88-vdW": -1.53, "HSE06-D3(BJ)": -1.65, "ωB97M-V": -1.65}, {"member": "bare W(110)", "r²SCAN+rVV10": -0.39, "rev-vdW-DF2": -0.3, "optB88-vdW": -0.51}]}, {"quantity": "the energy of the fastest reaction's top on the layer with one molecule missing, from the reactants, in eV"}]}